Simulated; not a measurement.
{"property": "local vibrational modes of a defect", "host": "polar orthorhombic HfO₂", "formula": "HfO2", "defect": "Ti on a site of Hf paired with an interstitial H", "symbol": "Ti_Hf–H_i", "charge": "0", "space_group_of_the_host": "Pca2_1", "series": ["Local modes of an interstitial H paired with another defect, in polar orthorhombic HfO₂", "Local modes of Ti_Hf–H_i in polar orthorhombic HfO₂, by charge", "Local modes of Ti_Hf–H_i(0) across hosts"], "method": "Every value is calculated by DFT, and not measured, in the plane-wave PAW program VASP 6.6.1, and is in the meta-GGA r²SCAN unless it's under another method's name. The cell has 96 sites, on the lattice of r²SCAN in our DFT code, with one mean-value k-point, a cutoff of 500 eV and the PAW files H_GW, Hf_sv_GW, O_GW_new and Ti_sv_GW. Each run began with a rough one in PBEsol. The form and spin that it starts from were the lowest at this charge in HSE06, in a search of many sites, shapes and spins in our DFT code, on an earlier build, in which this charge is stable for some Fermi levels. That leaves out states whose carrier spreads into the host's bands. Such a search misses a lower form in about 4% of cases. r²SCAN relaxed that start, and moved the light atom (H#1) by ±0.02 Å along three axes. The other force constants began as the perfect supercell's in r²SCAN, with guessed springs for new bonds. Those that a local mode needs were then calculated, by further moves along it, until at least 95% of it lay along calculated moves. That analysis is by our own code. To compare methods, the screened hybrid HSE06 and the GGAs PBEsol and RPBE were each set to relax the defect in that cell, and to move it there along the highest of those modes, up to three (only the highest of a degenerate set), allowing for a small change in their shape. All keep that one lattice. Each method's own would change its values. A stretch's anharmonic levels solve Schrödinger's equation on r²SCAN's curve along that mode alone. That leaves out its coupling to bends, rotation and the neighbours' own motion, which matters most for H between two atoms or in a strong hydrogen bond. There is no dispersion term, spin–orbit coupling, temperature or zero-point expansion of the lattice.", "lab_check": "For modes of H, r²SCAN passed a check against 43 measured lines, mostly stretches, in Si, Ge, III–V and II–VI compounds and oxides. Taking the anharmonic fundamental where one is given, it was 3.3% off on average and 12% at worst, and its changes between defects in one host were 15% off, with the right sign in all 61 that were over 3%. Ten of those stretches have only a harmonic value, which was 5% too high on average. With the same anharmonic shifts, HSE06 was about 4% off (mostly too high), PBEsol 6% (mostly too low) and RPBE 3%. Over both H and heavier atoms, 45 isotope shifts were 4.6% off. Most of the measured lines were read in abstracts, reviews and tables, and no mode in a gap of the host's bands was among them.", "known_error": "In 95 defects in oxides, nitrides and other crystals with wide gaps, a cell of about twice this size changed local modes by 0.5% on average and 2.6% at most, but for one that relaxed otherwise. A 2×2×2 k-mesh changed those of about 120 defects by 0.2% on average and 3% at most. Harder PAW files at 950 eV changed 115 defects' modes by 0.5% on average and 7% at most. Moving every atom changed three defects' by at most 0.2%. A mode near a band's edge can count as local in one cell and not in another, and one can be missed if it's weakly localised, above all in a gap, or if it lies mostly on a displaced neighbour. Under 1,000 cm⁻¹ HSE06's values, which come from its forces, are now and then rough. ", "definitions": "A local mode here lies outside the perfect crystal's phonon bands (over 1% above their top, or in a gap and 2.5% clear of them), and has at least 30% of its kinetic energy on the light atoms and their neighbours. The defect's other atoms may have modes of their own, which are given apart, and only where they were calculated and lie over 2% above the bands. The point group is that of the atoms within about 3 Å of the defect, to 0.05 Å. Modes that it makes degenerate are given as one, at their mean, since the cell's shape and its k-points can split them, and can lower the point group too. Wavenumbers are harmonic unless they're called anharmonic, and are for each element's commonest isotope. Whether a mode shows in infrared absorption or Raman scattering isn't calculated. A light atom's force constants and own wavenumbers are with every other atom held, along its three principal axes, and aren't lines of a spectrum. Its quartiles are those of the wavenumbers among which its kinetic energy along that axis is shared once all atoms move. Inside the host's bands these are rough, since they rest mostly on the perfect crystal's force constants, and are no sharp lines. A small v is a vacancy.", "structure_in_r²SCAN": {"shape": "One H lies between the sites, with 1 O at 0.97 Å. One Ti lies on a 7-fold site of Hf, with 7 O at 2.08 to 2.30 Å and 1 H at 2.31 Å. Those two atoms are 2.31 Å apart.", "point_group": "C1", "atoms_Å": {"H#1": "0.000 0.000 0.000", "O#2": "-0.772 0.466 -0.360", "Ti#3": "0.112 2.277 0.367", "Hf#4": "-0.310 -0.595 -2.343", "O#5": "1.042 -1.500 -0.982"}, "largest_force_left_eV/Å": 0.007}, "electrons_in_r²SCAN": {"net_spin_μB": 1, "moments_in_the_atoms'_spheres_μB": {"Ti#3": 0.82}, "least_gap_within_one_spin_at_the_k_point_eV": 0.85, "energies_of_other_net_spins_above_it_unrelaxed_eV": {"3 μB": 4.46}}, "top_of_the_host's_phonon_bands_in_r²SCAN": "786 cm⁻¹, from the force constants of a perfect cell of 144 sites. Those lack the long-range field of the longest longitudinal optical waves, which may lie higher, or in a gap. Without that field a gap among the optical bands can also close, and a mode in it then isn't listed.", "local_modes": [{"r²SCAN_wavenumber_cm⁻¹": 3622, "degeneracy": 1, "lies": "360% above the host's phonon bands", "motion": "It mainly stretches O#2–H#1.", "shares_of_its_kinetic_energy": {"H#1": 0.94, "O#2": 0.06}, "moves_for_a_longest_of_1": {"H#1": "0.79 -0.48 0.39", "O#2": "-0.05 0.03 -0.02"}, "changes_of_bonds_with_those_moves": {"H#1–O#2": 1.06, "H#1–Ti#3": 0.37, "H#1–Hf#4": 0.35}, "isotopes_in_r²SCAN": [{"change": "D in place of H at H#1", "wavenumber_cm⁻¹": 2633, "shift_cm⁻¹": -988.6, "ratio_of_H's_to_D's": 1.375}, {"change": "¹⁸O in place of ¹⁶O at O#2", "wavenumber_cm⁻¹": 3610, "shift_cm⁻¹": -11.3}], "anharmonic_in_r²SCAN": {"fundamental_cm⁻¹": 3450, "change_from_the_harmonic_%": -4.7, "first_overtone_cm⁻¹": 6721, "fundamental_with_D_cm⁻¹": 2543, "ratio_of_H's_to_D's": 1.357, "change_in_O#2–H#1_in_Å_and_energy_in_eV": ["-0.252 2.918", "-0.126 0.500", "0.000 0.000", "0.126 0.274", "0.252 0.839", "0.378 1.466", "0.504 2.047"]}, "by_method_cm⁻¹": {"r²SCAN": 3622, "HSE06": 3694, "PBEsol": 3431, "RPBE": 3533}, "methods'_range_as_%_of_their_mean": 7.4}, {"r²SCAN_wavenumber_cm⁻¹": 895, "degeneracy": 1, "lies": "14% above the host's phonon bands", "motion": "H#1 moves across its bond to O#2: a bend, or wag.", "shares_of_its_kinetic_energy": {"H#1": 0.92, "O#2": 0.02}, "moves_for_a_longest_of_1": {"H#1": "-0.15 -0.75 -0.64"}, "changes_of_bonds_with_those_moves": {"H#1–Ti#3": 0.87, "H#1–Hf#4": -0.82}, "isotopes_in_r²SCAN": [{"change": "D in place of H at H#1", "no_value": "It then mixes with other modes, or no longer counts as local."}, {"change": "¹⁸O in place of ¹⁶O at O#2", "wavenumber_cm⁻¹": 894, "shift_cm⁻¹": -1.1}], "by_method_cm⁻¹": {"r²SCAN": 895, "HSE06": 922, "PBEsol": 845, "RPBE": 858}, "methods'_range_as_%_of_their_mean": 8.7}, {"r²SCAN_wavenumber_cm⁻¹": 795, "degeneracy": 1, "lies": "1% above the host's phonon bands, but so near them that the longest longitudinal optical waves, which the cell lacks, may reach it", "motion": "H#1 moves across its bond to O#2: a bend, or wag.", "shares_of_its_kinetic_energy": {"H#1": 0.68, "O#2": 0.07}, "moves_for_a_longest_of_1": {"H#1": "-0.58 -0.44 0.69", "O#2": "0.06 0.04 -0.04"}, "changes_of_bonds_with_those_moves": {"H#1–Ti#3": 0.35, "H#1–Hf#4": 0.48}, "isotopes_in_r²SCAN": [{"change": "D in place of H at H#1", "no_value": "It then mixes with other modes, or no longer counts as local."}], "by_method_cm⁻¹": {"r²SCAN": 795, "HSE06": 809, "PBEsol": 758, "RPBE": 783}, "methods'_range_as_%_of_their_mean": 6.5}], "light_atoms_in_r²SCAN": [{"atom": "H#1", "neighbours_Å": {"O#2": 0.971, "Ti#3": 2.309, "Hf#4": 2.437}, "nearest_N_O_or_F_that_it_faces": "O#5, at 2.07 Å from it and 2.75 Å from O#2, with an angle of 125° at the H", "principal_axes": [{"axis": "-0.79 0.48 -0.39", "force_constant_eV/Å²": 45.9, "own_wavenumber_cm⁻¹": 3520, "quartiles_cm⁻¹": [3620, 3620, 3620]}, {"axis": "0.13 0.74 0.66", "force_constant_eV/Å²": 2.81, "own_wavenumber_cm⁻¹": 871, "quartiles_cm⁻¹": [900, 900, 900]}, {"axis": "0.60 0.47 -0.65", "force_constant_eV/Å²": 2.06, "own_wavenumber_cm⁻¹": 746, "quartiles_cm⁻¹": [730, 790, 790]}], "harmonic_zero_point_energy_saved_by_D_meV": 91}], "bonds_by_method_Å": {"H#1–O#2": {"r²SCAN": 0.971, "HSE06": 0.967, "PBEsol": 0.988, "RPBE": 0.977}, "H#1···O#5": {"r²SCAN": 2.074, "HSE06": 2.067, "PBEsol": 2.049, "RPBE": 2.061}}, "host_crystal": {"primitive_cell_Å": ["0.0000 5.0301 0.0000", "0.0000 0.0000 5.0588", "5.2461 0.0000 0.0000"], "supercell_matrices": {"96 sites": [[0, 0, 2], [1, 2, 0], [-2, 0, 1]]}}, "run_times": ["r²SCAN relaxation, force constants and local modes, in VASP, in the small cell (97 atoms): 3,326 s on 32 vCPUs (Intel Xeon).", "HSE06 relaxation and displacements, in VASP, in the small cell (97 atoms): 41,671 s on 32 vCPUs (AMD EPYC).", "PBEsol relaxation and displacements, in VASP, in the small cell (97 atoms): 2,467 s on 32 vCPUs (AMD EPYC).", "RPBE relaxation and displacements, in VASP, in the small cell (97 atoms): 2,194 s on 32 vCPUs (AMD EPYC).", "r²SCAN single point at another spin, in VASP, in the small cell (97 atoms): 426 s on 32 vCPUs (AMD EPYC)."]}